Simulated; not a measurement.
{"formula": "RbAuP", "space_group": "Cmce", "property": "effective masses", "method": {"name": "r²SCAN+rVV10 without spin–orbit coupling or phonons, as the bare bands' conductivity masses, averaged over each edge's carriers at 300 K", "program": "The DFT code and BoltzTraP2 26.3.1", "known_error": "In our tests against HSE06 with spin–orbit coupling, r²SCAN's mean masses were 8% off for the electrons of 12 semiconductors and 13% off for the holes of nine, which were mostly too light."}, "notes": ["A carrier's mass is the harmonic mean over directions.", "The distance to the next band is the least at one k-point, among the states within 0.1 eV of the edge.", "Spin–orbit coupling on its heavy atoms can change the masses markedly.", "Spin–orbit coupling splits a degenerate valence top, and can make the holes' density-of-states mass lighter.", "Coordinates of k are in the reciprocal axes of the conventional cell."], "caution": "The crystal's structure or ground state is in some doubt; see the notes after the results.", "values": {"electron_mass_mₑ": 0.56, "electron_masses_by_direction_mₑ": {"along a": 0.31, "along c": 0.88, "along b": 1.0}, "electron_density_of_states_mass_mₑ": 1.2, "effective_density_of_conduction_states_at_300_K_per_cm3": 3.4e+19, "conduction_bottom_at": "near k = (0, 0.78, 0.08)", "distance_to_the_next_conduction_band_eV": 0.12, "hole_mass_mₑ": 0.74, "hole_masses_by_direction_mₑ": {"along c": 0.49, "along a": 0.5, "along b": 40}, "hole_density_of_states_mass_mₑ": 3.8, "effective_density_of_valence_states_at_300_K_per_cm3": 1.9e+20, "valence_top_at": "zone-boundary point k = (0.5, 0.5, 0.5)", "distance_to_the_next_valence_band_eV": 0.0}, "structure": {"cell": {"a": 6.628, "b": 12.233, "c": 8.166}, "sites": [["Rb", "8f", 0, 0.147, 0.1212], ["Au", "8e", 0.25, 0.4084, 0.25], ["P", "8f", 0, 0.088, 0.5414]], "relaxed_in": "r²SCAN+rVV10", "starting_structure": "a guess, made by putting other elements into another crystal's structure, and relaxing or resizing it with learned potentials"}, "ground_state": {"method": "r²SCAN+rVV10", "program": "dft", "energy_above_hull_meV_per_atom": 0, "magnetic_order": "none"}, "notes_on_the_results": {"notes": ["Two bands meet at the valence top, to within 5 meV.", "The remaining notes are on the crystal's structure and ground state.", "At its size, the gap in r²SCAN+rVV10 is typically 20 to 40% too narrow, by our tests, and can be under half the real one."]}, "run_times": {"this_property": ["r²SCAN+rVV10 single point with band energies, 6 runs (12 atoms, 72 k-points): from 7 s (bands at 37 k-points) to 22 s (bands at 320 k-points) on 16 vCPUs, summing to 84 s.", "r²SCAN+rVV10 single point with band energies (12 atoms, 72 k-points, bands at 2 k-points): 13 s on 4 vCPUs (AMD EPYC).", "BoltzTraP2, band interpolation and Boltzmann transport (12 atoms, 5 bands, 723 irreducible k-points): 14 s on 4 vCPUs (AMD EPYC).", "Together these used 24 vCPU-minutes."]}}